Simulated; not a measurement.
{"material": "P-62m Pd₂Si(10-10) on R-3m BaNiF₆(11-20)", "family": "metals on semiconductors and insulators", "design": {"substrate": "BaNiF6", "film": "Pd2Si", "fit": 1}, "method": "One abrupt interface between two stoichiometric slabs in vacuum, at 0 K, with the film strained to the substrate. Indices are on the axes of each space group's standard setting. Each crystal was relaxed beforehand in r²SCAN+rVV10 in VASP. The learned potential PET-MAD ranked its faces and endings, and with D3 chose the arrangement, and but for magnetic metals and some other magnets set the film's thinning and inner displacements and each slab's far face, which DFT holds as they are. r²SCAN+rVV10 in our DFT code (PAW, 480 eV, dipole correction) relaxed up to 6 Å on each side of the interface, and the same atoms of each slab alone, for up to three pairs of endings. The values are those of the pair with the highest work of separation less the cost of its two cuts, which is the potential's less what the bare slabs gain in DFT. Band edges are those of the unstrained bulk crystals in HSE06, plus any spin–orbit shift from r²SCAN in VASP, lined up by the atoms' potentials in each slab's middle, and followed to the interface along any field there.", "check_against_measurements": {"summary": "The barriers were compared with published measurements on 249 pairs, whatever face was measured and with a pair's two barriers related by its measured gap, and were 0.45 eV off for electrons and 0.53 for holes (root mean square), with the largest misses on wide gaps. Their differences between two substrates under one metal beat predicting none, though for electrons only narrowly without the gaps of over 5 eV, but those between two metals on one substrate didn't: they were 0.44 eV off against 0.38, though 70% of those measured at 0.2 eV or more had the right sign. The works were compared with those of 62 pairs, mostly from liquid drops on ceramics or glass and then raised by 28% (the median by which the solid metals' calculated surface energies exceed their liquids' measured surface tensions), and were 0.76 J/m² too high on average, most of all on nitrides, SiC and diamond, and their differences were worse than predicting none (1.04 against 0.54 J/m²). The dipole is unchecked. Where two metals' barriers were calculated to differ by 0.65 eV or more, the measured difference was typically a third of that, so a ranking of metals is the calculation's, and may not hold in real contacts. The 25 electron barriers that were calculated at 0.6 eV or less, with 1.5 eV or more for holes, were 0.5 eV too low on average. About a fifth of the library was added after this comparison: most of its magnets, ordered alloys and semimetals, every crystal of over 24 atoms, and those with Pr, Nd or a noble gas. Eleven electron barriers with those metals, seven of them Cr's, were then 0.77 eV off, or 0.43 without Cr on BN, which was 2.2 eV too low. Three more were stopped unfinished.", "properties": {"electron barrier": {"bar": "missed, with an error in a change of substrate of 0.63 eV, against a bar of 0.40 and 1.31 for predicting no change", "least_change_taken_as_resolved": "0.65 eV"}, "hole barrier": {"bar": "missed, with an error in a change of substrate of 0.80 eV, against a bar of 0.40 and 1.71 for predicting no change", "least_change_taken_as_resolved": "0.8 eV"}}, "failed": {"a barrier's change between two metals on one substrate": "an error of 0.44 eV, against a bar of 0.40 and 0.38 for predicting no change", "work of separation": "an error in a change of 1.04 J/m², against a bar of 0.45 and 0.54 for predicting no change"}}, "known_limit": "Against measurements of liquid metals on crystals with a gap, this method's works of separation did worse than predicting no change. They are those of ideal, clean faces, and can be many times the measured ones, above all on diamond, SiC and nitrides.", "warnings": ["Nothing tests how far the two crystals would react in time, or whether this interface could be grown. Other faces, endings or oxygen contents can give very different values."], "caution": "Some of these results are doubtful; see the notes after them.", "substrate": {"formula": "BaNiF6", "space_group": "R-3m", "lattice_lengths_A": [7.248, 7.248, 6.913], "face": "(11-20)", "cells_in_the_ending": 1, "outer_planes_before_relaxing": "F₂, BaNiF₂ at 1.2 Å, F₂ at 2.5 Å", "on_the_relaxed_bare_face": "each element's outermost atom lies at a depth of 0.0 Å for F, 1.3 Å for Ni and 1.4 Å for Ba", "hse06_gap_eV": 3.98, "r2scan_rvv10_gap_without_spin_orbit_coupling_eV": 2.13, "spin_orbit_coupling_included": true, "bare_ionisation_energy_eV": 10.59, "bare_electron_affinity_eV": 6.61}, "film": {"formula": "Pd2Si", "space_group": "P-62m", "lattice_lengths_A": [6.466, 6.466, 3.492], "face": "(10-10)", "cells_in_the_ending": 1, "outer_planes_before_relaxing": "Pd, Si at 0.3 Å, Pd at 0.7 Å, Pd₂Si at 2.2 Å", "on_the_relaxed_bare_face": "each element's outermost atom lies at a depth of 0.0 Å for Pd and 0.2 Å for Si", "note": "The lattice lengths are the unstrained crystal's, and the bare levels the strained film's.", "bare_work_function_eV": 4.81}, "fit": "4 cells of Pd₂Si(10-10) on 3 of BaNiF₆(11-20), with [0001] along [0001], in 86.8 Å² and 228 atoms; the film is strained by −1.0% and −2.9% in the plane and +2.8% along its normal", "values": {"electron_barrier_eV": 0.54, "hole_barrier_eV": 3.44, "work_of_separation_J_per_m2": 1.47, "shortest_distance_across_A": 1.64, "interface_dipole_eV": -2.35}, "standard_errors": {"electron_barrier_eV": 0.2, "hole_barrier_eV": 0.2, "interface_dipole_eV": 0.2}, "definitions": {"electron_barrier_eV": "The substrate's conduction edge less the Fermi level.", "hole_barrier_eV": "The Fermi level less the substrate's valence edge.", "work_of_separation_J_per_m2": "The energy to part the interface into two relaxed slabs, with the film still strained.", "shortest_distance_across_A": "The shortest distance between an atom of the substrate and one of the film.", "interface_dipole_eV": "How far joining raises the film's levels against the substrate's, from where a common vacuum level puts them.", "standard_errors": "Rough allowances for tied endings, a field in a slab, charge in r²SCAN's bands or a semimetal's gap on the k-mesh. They aren't statistical, and leave out the method's own error."}, "search": ["the learned potential PET-MAD, with D3's dispersion, relaxed 30 placings of 3 pairs of endings, and has a work of separation of 1.81 J/m² for this one", "BaNiF₆ ends, before relaxing and in one cell of its face, in F₂, BaNiF₂ at 1.2 Å, F₂ at 2.5 Å", "Pd₂Si ends, before relaxing and in one cell of its face, in Pd, Si at 0.3 Å, Pd at 0.7 Å, Pd₂Si at 2.2 Å"], "other_endings": ["in the same DFT with Pd₂Si ending in Pd, Si at 0.4 Å, Pd at 0.7 Å, Pd at 1.9 Å, which ranks 0.11 J/m² behind: electron barrier 0.48 eV, hole barrier 3.50 eV, dipole −2.37 eV and work of separation 1.47 J/m², with a bare work function of 4.72 eV for Pd₂Si and Si–F nearest across (its joined cell's furthest atom, of F, moved 1.11 Å; less sure, for the start of a reaction or of mixing)", "in the same DFT with Pd₂Si ending in Pd₂Si, Pd at 1.5 Å, Si at 1.9 Å, Pd at 2.2 Å, which ranks 0.20 J/m² behind: electron barrier 0.48 eV, hole barrier 3.50 eV, dipole −2.37 eV and work of separation 1.38 J/m², with a bare work function of 4.72 eV for Pd₂Si and Si–F nearest across (its joined cell's furthest atom, of F, moved 0.63 Å)"], "bonding": "shortest distance across 1.64 Å (Si–F, the film's atom first); contacts within 1.17 times their covalent radii and 0.7 Å of both atoms' shortest: Si–F 3.5 per nm² at 1.64–1.74 Å, Pd–F 2.3 per nm² at 2.13–2.27 Å", "structure": {"cell_A": [[3.335, 6.056, 0.0], [-10.996, 6.056, 0.0], [0.0, 0.0, 48.0]], "symbols": "F F Ba Ni F F F F F F Ba Ni F F F F F F Ba Ni F F F F F F Ba Ni F F F F F F Ba Ni F F F F F F Ba Ni F F F F F F Ba Ni F F F F F F Ba Ni F F F F F F Ba Ni F F F F F F Ba Ni F F F F F F Ba Ni F F F F F F Ba Ni F F F F F F Ba Ni F F F F F F Ba Ni F F F F F F Ba Ni F F F F Pd Si Pd Pd Pd Si Pd Si Pd Pd Si Pd Pd Pd Si Pd Si Pd Pd Si Pd Pd Pd Si Pd Si Pd Pd Si Pd Pd Pd Si Pd Si Pd Pd Si Pd Pd Pd Si Pd Si Pd Pd Si Pd Pd Pd Si Pd Si Pd Pd Si Pd Pd Pd Si Pd Si Pd Pd Si Pd Pd Pd Si Pd Si Pd Pd Si Pd Pd Pd Si Pd Si Pd Pd Si Pd Pd Pd Si Pd Si Pd Pd Si Pd Pd Pd Si Pd Si Pd Pd Si Pd Pd Pd Si Pd Si Pd", "substrate_atoms": 120, "positions_from_the_learned_potential_A": [[-3.46, 9.73, 6.61], [-5.68, 8.47, 6.63], [-0.0, 0.01, 7.98], [-4.55, 9.09, 7.83], [-3.77, 7.48, 7.8], [-5.33, 10.7, 7.83], [-5.66, 8.48, 9.12], [-3.41, 9.68, 9.1], [-2.71, 6.65, 10.32], [-9.74, 5.48, 10.33], [-6.94, 9.09, 11.53], [-8.61, 6.06, 11.57], [-7.86, 4.45, 11.55], [-4.58, 7.67, 11.57], [-9.74, 5.47, 12.8], [-2.69, 6.64, 12.8], [-3.41, 9.67, 13.95], [-5.69, 8.5, 13.95], [-7.66, 12.11, 15.19], [-4.55, 9.08, 15.19], [-3.81, 7.47, 15.19], [-5.29, 10.7, 15.19], [-5.69, 8.5, 16.43], [-3.41, 9.67, 16.43], [-2.69, 6.64, 17.58], [-9.74, 5.47, 17.58], [-6.96, 9.1, 18.67], [-8.6, 6.06, 18.8], [-7.8, 4.46, 18.86], [-4.61, 7.63, 18.92], [-9.66, 5.41, 20.09], [-2.71, 6.62, 20.11], [-3.66, 9.43, 21.68], [-5.92, 8.21, 22.92], [-6.4, 5.77, 22.08], [-4.43, 8.95, 23.48], [-3.52, 7.34, 23.6], [-5.22, 10.58, 23.69], [-5.68, 6.23, 24.62], [-6.25, 3.65, 24.35], [-8.24, 9.73, 6.61], [0.54, 2.41, 6.63], [-1.44, 6.06, 7.98], [1.67, 3.03, 7.83], [-8.55, 7.48, 7.8], [0.89, 4.64, 7.83], [0.56, 2.43, 9.12], [-8.19, 9.68, 9.1], [-7.49, 6.65, 10.32], [-0.19, 5.48, 10.33], [-0.72, 3.03, 11.53], [0.94, 6.06, 11.57], [1.69, 4.45, 11.55], [-9.35, 7.67, 11.57], [-0.19, 5.47, 12.8], [-7.47, 6.64, 12.8], [-8.19, 9.67, 13.95], [0.53, 2.44, 13.95], [-1.44, 6.06, 15.19], [-9.33, 9.08, 15.19], [-8.59, 7.47, 15.19], [0.93, 4.65, 15.19], [0.53, 2.44, 16.43], [-8.19, 9.67, 16.43], [-7.47, 6.64, 17.58], [-0.19, 5.47, 17.58], [-0.73, 3.02, 18.72], [0.95, 6.05, 18.81], [1.71, 4.44, 18.83], [-9.4, 7.65, 18.83], [-0.17, 5.42, 20.07], [-7.48, 6.73, 20.04], [-7.99, 9.48, 21.22], [0.47, 2.37, 21.49], [-7.67, 11.95, 22.17], [-9.26, 9.01, 22.58], [-8.76, 7.29, 22.96], [1.01, 4.63, 22.61], [0.44, 2.69, 24.4], [-8.04, 9.64, 23.79], [-2.02, 3.67, 6.61], [-4.24, 2.41, 6.63], [-6.22, 6.06, 7.98], [-3.11, 3.03, 7.83], [-2.33, 1.43, 7.8], [-3.89, 4.64, 7.83], [-4.21, 2.43, 9.12], [-1.97, 3.63, 9.1], [2.07, 6.65, 10.32], [-4.97, 5.48, 10.33], [-5.5, 3.03, 11.53], [-3.83, 6.06, 11.57], [-3.09, 4.45, 11.55], [0.2, 7.67, 11.57], [-4.97, 5.47, 12.8], [2.08, 6.64, 12.8], [-1.97, 3.61, 13.95], [-4.25, 2.44, 13.95], [-6.22, 6.06, 15.19], [-3.11, 3.03, 15.19], [-2.37, 1.41, 15.19], [-3.85, 4.65, 15.19], [-4.25, 2.44, 16.43], [-1.97, 3.61, 16.43], [2.08, 6.64, 17.58], [-4.97, 5.47, 17.58], [-2.17, 9.04, 18.72], [-3.82, 6.03, 18.82], [-3.05, 4.42, 18.81], [0.18, 7.66, 18.88], [-4.92, 5.35, 20.08], [2.07, 6.66, 20.07], [-2.06, 3.66, 21.44], [-4.3, 2.43, 21.65], [-1.36, 6.0, 22.26], [-3.03, 2.99, 22.82], [-2.18, 1.4, 22.78], [-3.92, 4.56, 23.05], [-3.97, 2.21, 24.27], [-1.83, 3.75, 24.07], [-8.23, 9.97, 41.39], [2.19, 6.2, 41.14], [0.13, 7.34, 40.92], [0.78, 5.0, 39.42], [-7.45, 11.51, 39.21], [-1.34, 6.17, 39.38], [0.23, 7.28, 37.81], [2.26, 6.17, 37.36], [-7.91, 9.79, 37.02], [0.29, 5.27, 35.83], [-5.98, 10.7, 35.51], [2.97, 5.77, 35.11], [-7.42, 9.51, 33.58], [0.8, 6.96, 33.58], [1.43, 4.65, 33.58], [2.97, 5.77, 32.05], [-0.48, 7.67, 31.66], [0.29, 5.27, 31.33], [-7.89, 9.76, 30.14], [2.22, 6.17, 29.83], [0.24, 7.3, 29.32], [0.8, 5.0, 27.77], [-7.46, 11.55, 28.02], [-1.35, 6.17, 27.78], [0.12, 7.27, 26.23], [2.2, 6.22, 26.08], [-8.18, 10.05, 25.85], [-2.73, 6.94, 41.39], [-3.3, 9.23, 41.14], [-5.37, 10.37, 40.92], [-4.72, 8.03, 39.42], [-1.96, 8.48, 39.21], [-6.84, 9.2, 39.38], [-5.26, 10.31, 37.81], [-3.24, 9.2, 37.36], [-2.41, 6.76, 37.02], [-5.2, 8.3, 35.83], [-0.48, 7.67, 35.51], [-2.52, 8.8, 35.11], [-1.92, 6.48, 33.58], [-4.7, 9.99, 33.58], [-4.07, 7.67, 33.58], [-2.53, 8.8, 32.05], [-5.98, 10.7, 31.66], [-5.21, 8.3, 31.33], [-2.41, 6.78, 30.11], [-3.22, 9.2, 29.79], [-5.23, 10.33, 29.35], [-4.7, 8.03, 27.78], [-1.92, 8.51, 27.9], [-6.84, 9.24, 27.87], [-5.37, 10.22, 26.17], [-3.23, 9.25, 26.0], [-2.78, 6.91, 25.76], [-9.9, 6.94, 41.39], [0.53, 3.17, 41.14], [-1.54, 4.31, 40.92], [-0.89, 1.98, 39.42], [-9.12, 8.48, 39.21], [-3.0, 3.14, 39.38], [-1.43, 4.25, 37.81], [0.59, 3.14, 37.36], [-9.58, 6.76, 37.02], [-1.37, 2.25, 35.83], [-7.64, 7.67, 35.51], [1.31, 2.74, 35.11], [-9.09, 6.48, 33.58], [-0.86, 3.93, 33.58], [-0.24, 1.62, 33.58], [1.3, 2.74, 32.05], [-2.15, 4.64, 31.66], [-1.38, 2.25, 31.33], [-9.59, 6.77, 30.15], [0.58, 3.14, 29.8], [-1.44, 4.25, 29.34], [-0.88, 2.01, 27.67], [-9.15, 8.46, 27.95], [-2.96, 3.17, 27.74], [-1.43, 4.39, 26.19], [0.58, 3.13, 26.0], [-9.82, 6.75, 25.78], [-4.4, 3.91, 41.39], [-4.97, 6.2, 41.14], [-7.04, 7.34, 40.92], [-6.39, 5.0, 39.42], [-3.62, 5.46, 39.21], [-8.5, 6.17, 39.38], [-6.93, 7.28, 37.81], [-4.91, 6.17, 37.36], [-4.08, 3.73, 37.02], [-6.87, 5.27, 35.83], [-2.15, 4.65, 35.51], [-4.19, 5.77, 35.11], [-3.59, 3.46, 33.58], [-6.36, 6.96, 33.58], [-5.74, 4.65, 33.58], [-4.19, 5.77, 32.05], [-7.65, 7.67, 31.66], [-6.87, 5.27, 31.33], [-4.09, 3.73, 30.14], [-4.92, 6.2, 29.83], [-6.96, 7.24, 29.34], [-6.39, 4.99, 27.65], [-3.64, 5.45, 28.01], [-8.51, 6.12, 27.73], [-7.07, 7.46, 26.34], [-4.98, 6.22, 26.1], [-4.16, 4.0, 25.79]], "relaxed_positions_A": [[-3.46, 9.73, 6.61], [-5.68, 8.47, 6.63], [-0.0, 0.01, 7.98], [-4.55, 9.09, 7.83], [-3.77, 7.48, 7.8], [-5.33, 10.7, 7.83], [-5.66, 8.48, 9.12], [-3.41, 9.68, 9.1], [-2.71, 6.65, 10.32], [-9.74, 5.48, 10.33], [-6.94, 9.09, 11.53], [-8.61, 6.06, 11.57], [-7.86, 4.45, 11.55], [-4.58, 7.67, 11.57], [-9.74, 5.47, 12.8], [-2.69, 6.64, 12.8], [-3.41, 9.67, 13.95], [-5.69, 8.5, 13.95], [-7.66, 12.11, 15.19], [-4.55, 9.08, 15.19], [-3.81, 7.47, 15.19], [-5.29, 10.7, 15.19], [-5.69, 8.5, 16.43], [-3.41, 9.67, 16.43], [-2.69, 6.64, 17.58], [-9.74, 5.47, 17.58], [-6.95, 9.1, 18.74], [-8.6, 6.07, 18.81], [-7.81, 4.47, 18.87], [-4.61, 7.64, 18.9], [-9.68, 5.43, 20.1], [-2.71, 6.62, 20.11], [-3.59, 9.4, 21.57], [-5.88, 8.16, 22.74], [-6.46, 5.72, 22.1], [-4.46, 8.92, 23.43], [-3.51, 7.34, 23.57], [-5.27, 10.54, 23.55], [-5.67, 6.26, 24.59], [-6.33, 3.67, 24.33], [-8.24, 9.73, 6.61], [0.54, 2.41, 6.63], [-1.44, 6.06, 7.98], [1.67, 3.03, 7.83], [-8.55, 7.48, 7.8], [0.89, 4.64, 7.83], [0.56, 2.43, 9.12], [-8.19, 9.68, 9.1], [-7.49, 6.65, 10.32], [-0.19, 5.48, 10.33], [-0.72, 3.03, 11.53], [0.94, 6.06, 11.57], [1.69, 4.45, 11.55], [-9.35, 7.67, 11.57], [-0.19, 5.47, 12.8], [-7.47, 6.64, 12.8], [-8.19, 9.67, 13.95], [0.53, 2.44, 13.95], [-1.44, 6.06, 15.19], [-9.33, 9.08, 15.19], [-8.59, 7.47, 15.19], [0.93, 4.65, 15.19], [0.53, 2.44, 16.43], [-8.19, 9.67, 16.43], [-7.47, 6.64, 17.58], [-0.19, 5.47, 17.58], [-0.73, 3.02, 18.84], [0.94, 6.05, 18.81], [1.69, 4.44, 18.82], [-9.39, 7.67, 18.81], [-0.19, 5.43, 20.06], [-7.48, 6.75, 20.04], [-7.98, 9.53, 21.15], [0.48, 2.32, 21.43], [-7.69, 11.93, 22.2], [-9.27, 8.99, 22.54], [-8.77, 7.26, 22.91], [0.98, 4.61, 22.55], [0.41, 2.69, 24.39], [-8.05, 9.63, 23.73], [-2.02, 3.67, 6.61], [-4.24, 2.41, 6.63], [-6.22, 6.06, 7.98], [-3.11, 3.03, 7.83], [-2.33, 1.43, 7.8], [-3.89, 4.64, 7.83], [-4.21, 2.43, 9.12], [-1.97, 3.63, 9.1], [2.07, 6.65, 10.32], [-4.97, 5.48, 10.33], [-5.5, 3.03, 11.53], [-3.83, 6.06, 11.57], [-3.09, 4.45, 11.55], [0.2, 7.67, 11.57], [-4.97, 5.47, 12.8], [2.08, 6.64, 12.8], [-1.97, 3.61, 13.95], [-4.25, 2.44, 13.95], [-6.22, 6.06, 15.19], [-3.11, 3.03, 15.19], [-2.37, 1.41, 15.19], [-3.85, 4.65, 15.19], [-4.25, 2.44, 16.43], [-1.97, 3.61, 16.43], [2.08, 6.64, 17.58], [-4.97, 5.47, 17.58], [-2.18, 9.04, 18.86], [-3.83, 6.03, 18.82], [-3.07, 4.42, 18.8], [0.18, 7.67, 18.85], [-4.94, 5.37, 20.08], [2.06, 6.65, 20.06], [-2.0, 3.67, 21.38], [-4.24, 2.37, 21.57], [-1.38, 5.99, 22.3], [-3.03, 2.99, 22.77], [-2.18, 1.4, 22.77], [-3.94, 4.55, 22.94], [-4.01, 2.22, 24.24], [-1.87, 3.77, 24.02], [-8.21, 9.96, 41.41], [2.22, 6.19, 41.16], [0.15, 7.33, 40.94], [0.8, 5.0, 39.44], [-7.43, 11.51, 39.23], [-1.31, 6.16, 39.4], [0.26, 7.27, 37.83], [2.28, 6.17, 37.38], [-7.89, 9.78, 37.04], [0.32, 5.27, 35.85], [-5.95, 10.7, 35.53], [3.0, 5.76, 35.13], [-7.4, 9.51, 33.6], [0.83, 6.96, 33.6], [1.45, 4.64, 33.6], [3.0, 5.77, 32.07], [-0.45, 7.67, 31.68], [0.32, 5.27, 31.35], [-7.83, 9.74, 30.16], [2.26, 6.15, 29.87], [0.28, 7.26, 29.3], [0.79, 5.0, 27.68], [-7.48, 11.54, 28.03], [-1.37, 6.18, 27.74], [0.1, 7.29, 26.18], [2.19, 6.21, 26.07], [-8.19, 10.04, 25.81], [-2.71, 6.93, 41.41], [-3.28, 9.22, 41.16], [-5.35, 10.36, 40.94], [-4.69, 8.03, 39.44], [-1.93, 8.48, 39.23], [-6.81, 9.19, 39.4], [-5.24, 10.3, 37.83], [-3.22, 9.2, 37.38], [-2.39, 6.76, 37.04], [-5.18, 8.3, 35.85], [-0.45, 7.67, 35.53], [-2.5, 8.79, 35.13], [-1.9, 6.48, 33.6], [-4.67, 9.98, 33.6], [-4.04, 7.67, 33.6], [-2.5, 8.79, 32.07], [-5.95, 10.69, 31.68], [-5.18, 8.3, 31.35], [-2.35, 6.76, 30.13], [-3.18, 9.18, 29.83], [-5.2, 10.28, 29.33], [-4.68, 8.03, 27.66], [-1.93, 8.51, 27.94], [-6.84, 9.25, 27.81], [-5.38, 10.28, 26.14], [-3.23, 9.27, 25.99], [-2.78, 6.92, 25.76], [-9.87, 6.93, 41.41], [0.55, 3.17, 41.16], [-1.52, 4.31, 40.94], [-0.86, 1.97, 39.44], [-9.1, 8.48, 39.23], [-2.98, 3.14, 39.4], [-1.41, 4.25, 37.83], [0.62, 3.14, 37.38], [-9.55, 6.76, 37.04], [-1.35, 2.24, 35.85], [-7.62, 7.67, 35.53], [1.33, 2.74, 35.13], [-9.06, 6.48, 33.6], [-0.84, 3.93, 33.6], [-0.21, 1.61, 33.6], [1.33, 2.74, 32.07], [-2.12, 4.64, 31.68], [-1.35, 2.24, 31.35], [-9.49, 6.73, 30.16], [0.62, 3.13, 29.84], [-1.38, 4.25, 29.33], [-0.87, 2.01, 27.62], [-9.15, 8.49, 27.97], [-2.96, 3.16, 27.76], [-1.47, 4.4, 26.16], [0.56, 3.15, 25.98], [-9.84, 6.78, 25.82], [-4.38, 3.91, 41.41], [-4.95, 6.19, 41.16], [-7.01, 7.33, 40.94], [-6.36, 5.0, 39.44], [-3.6, 5.45, 39.23], [-8.48, 6.16, 39.4], [-6.91, 7.27, 37.83], [-4.88, 6.17, 37.38], [-4.06, 3.73, 37.04], [-6.85, 5.27, 35.85], [-2.12, 4.64, 35.53], [-4.17, 5.76, 35.13], [-3.56, 3.45, 33.6], [-6.34, 6.96, 33.6], [-5.71, 4.64, 33.6], [-4.17, 5.77, 32.07], [-7.62, 7.67, 31.68], [-6.85, 5.27, 31.35], [-4.0, 3.69, 30.16], [-4.87, 6.16, 29.86], [-6.87, 7.25, 29.32], [-6.39, 4.99, 27.63], [-3.64, 5.46, 28.01], [-8.52, 6.13, 27.75], [-7.1, 7.43, 26.34], [-4.99, 6.19, 26.08], [-4.2, 3.97, 25.8]], "largest_force_eV_per_A": 0.039}, "notes_on_the_results": {"warnings": ["The Fermi level has reached r²SCAN's own conduction band, whose carriers hold it back, so the barriers are less sure. The edges are read just behind the relaxed atoms.", "The joined cell has rearranged, moving an atom of F in BaNiF₆ by 2.4 Å, and another search could end elsewhere.", "The crystals have begun to react or mix, and the values include that. These atoms have lost at least half of their shortest bonds to their own crystal, and are bonded to the other: 1 F of BaNiF₆ (from Ni to Si)."]}, "run_times": ["structure search with the learned potential PET-MAD and D3 (228 atoms): 604 s on 16 vCPUs (AMD EPYC).", "r²SCAN+rVV10 potentials and edges of a bulk crystal in our DFT code (8 atoms): 6 s on 16 vCPUs (AMD EPYC).", "HSE06 band edges of a bulk crystal in our DFT code (8 atoms): 9 s on 16 vCPUs (AMD EPYC).", "r²SCAN+rVV10 relaxation of a slab in our DFT code, 7 runs (108 to 228 atoms): 75 to 963 s each on 16 vCPUs (AMD EPYC).", "r²SCAN+rVV10 single point of a slab in our DFT code, 3 runs (228 atoms): 640 to 1,555 s each on 60 vCPUs (AMD EPYC, Intel Xeon).", "r²SCAN+rVV10 single point of a slab in our DFT code, 4 runs (108 to 120 atoms): 176 to 710 s each on 16 vCPUs (AMD EPYC, Intel Xeon)."]}